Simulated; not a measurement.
{"property": "ideal shear strength", "host": "HfN", "host_structure": "rock-salt", "load": "shear on (1 1 0) along [1 -1 0]", "series": ["Ideal strengths of rock-salt HfN", "The ideal strength of rock-salt crystals in shear on (1 1 0) along [1 -1 0]"], "definition": "The crystal's (1 1 0) planes, whose normal is z, are sheared evenly towards [1 -1 0], which is x, with its atoms and the other five stresses relaxed. The ideal strength is the first peak of the true stress against the engineering strain, along a path that keeps the cell's periodicity and the symmetry that the load leaves. It is an upper bound for a crystal with no defects, and real ones usually fail far below it.", "method": "r²SCAN, PBEsol and RPBE each relaxed the crystal and followed its own path, in VASP 6.6.1 (a patched build), in a cell of 2 atoms with 6,859 k-points and Methfessel–Paxton smearing of 0.2 eV. All values are from plane waves to 600 eV and the PAW datasets Hf_sv_GW and N_GW_new. Stresses were corrected for the basis's Pulay stress. An optimiser of ours relaxed whatever the load's symmetry leaves free, until what was left should change the stress by about 1% or 0.02 GPa, though a point, even the peak, can be some 6% high where the crystal is about to give way. The highest point was then nudged, within that symmetry, and relaxed again more tightly. A fall of under 2% or 0.12 GPa isn't counted as a peak. The peak is the highest calculated point, so its strain can be off by half a step, and its stress can be about 2% low. The runs had no spin, and at the highest stress a start from parallel moments found no lower state. r²SCAN's path was tested near its highest stress, and further back if it was unstable there. The test took the phonons by finite displacements (Phonopy), at the 16 wavevectors of a supercell of 32 atoms with 216 k-points, and long waves in every direction from the elastic constants under that stress. It misses instabilities at other wavevectors, and any that has healed by that strain. Wavevectors are in the conventional cell's reciprocal vectors. There is no spin–orbit coupling, zero-point motion or temperature.", "known_errors": "On the cases calculated so far, the main method missed its check against published measurements, most of them taken from abstracts or at second hand: a crystal's lowest limit in shear differed from the stress at an indenter's first pop-in by 38% (1.9 GPa) at the median of 22 crystals, and was the higher in 12, and the order was right in 83% of the pairs whose measurements differ by over 30%. In a sample of cases, a finer k-mesh with less smearing moved most peaks by under 1%, but several metals' by up to 7%. Where a curve pauses, the mesh can also decide whether that pause counts as the first peak, and so change the value severalfold. Single points in a second code, our DFT code, on the same structures gave most peak stresses within 2%, and all over 1 GPa within 6%. A metal's first slope is less certain than its peak. ", "peak_stress_GPa": {"r2SCAN": 27.3, "PBEsol": 28.1, "RPBE": 22.2}, "agreement": "The methods span 5.9 GPa, or 23% of their mean size.", "strain_at_the_peak_percent": {"r2SCAN": 16.2, "PBEsol": 16.3, "RPBE": 15.6}, "how_the_path_ends": {"r2SCAN, PBEsol and RPBE": "The stress passes through a smooth peak."}, "earlier_instability": "In r²SCAN the path becomes unstable at about 10.4% strain and 23.5 GPa, which is 86% of its highest stress, by a soft phonon at q = (1, 0, 0). Beyond that the crystal would leave this path. It may fail there, or turn into a less symmetric form that carries more, which wasn't followed.", "peak_stress_over_modulus_under_this_load_r2SCAN": 0.103, "unstrained_crystal": {"space_group": "Fm-3m (225)", "conventional_cell_to_which_the_indices_refer": {"r2SCAN": {"a_ang": 4.523}, "PBEsol": {"a_ang": 4.504}, "RPBE": {"a_ang": 4.573}}, "modulus_under_this_load_from_the_elastic_constants_r2SCAN_GPa": 264, "the_same_from_a_parabola_through_the_path's_first_three_points_r2SCAN_GPa": 268, "structure_r2SCAN": {"cell_ang": [[-1.599, -2.261, 1.599], [1.599, -2.261, 1.599], [0.0, 0.0, 3.198]], "atoms_ang": ["Hf 0.000 0.000 0.000", "N 0.000 -2.261 3.198"]}}, "path_r2SCAN": {"columns": ["strain_percent", "stress_GPa", "energy_meV_per_atom", "volume_change_percent", "strain_along_z_percent", "the_Hf–N_bond_that_stretches_most_ang"], "rows": ["0.0 | 0.0 | 0.0 | 0.0 | 0.0 | 2.261", "1.4 | 3.68 | 1.9 | 0.0 | 0.0 | 2.278", "3.5 | 8.88 | 11.4 | 0.2 | 0.2 | 2.304", "7.0 | 16.7 | 43.9 | 0.8 | 0.8 | 2.352", "10.5 | 23.6 | 95.3 | 1.8 | 1.9 | 2.405", "14.0 | 27.0 | 160.1 | 3.2 | 3.9 | 2.465", "16.2 | 27.3 | 202.7 | 4.3 | 5.2 | 2.506", "17.5 | 27.2 | 228.0 | 5.0 | 6.0 | 2.53", "19.2 | 26.6 | 261.2 | 5.9 | 7.1 | 2.564", "21.0 | 26.0 | 293.6 | 6.9 | 8.0 | 2.597"]}, "tests_of_stability_r2SCAN": {"columns": ["strain_percent", "lowest_phonon", "stiffness_of_the_softest_long_wave_GPa"], "rows": ["7.0 | 2.35 THz at q = (0.5, 0, -0.5) | 102.7", "10.5 | 0.42i THz at q = (1, 0, 0) | 74.0", "14.0 | 4.74i THz at q = (1, 0, 0) | 33.3"]}, "path_PBEsol_strain_percent_and_stress_GPa": "0.0 0.0; 1.4 3.84; 3.5 9.32; 7.0 17.5; 10.5 24.6; 14.0 27.7; 16.3 28.1; 17.5 28.1; 19.2 27.4; 21.0 27.0", "path_RPBE_strain_percent_and_stress_GPa": "0.0 0.0; 1.4 3.19; 3.5 7.71; 7.0 14.5; 10.5 20.0; 12.2 21.5; 14.0 22.0; 15.6 22.2; 17.5 21.9; 21.0 20.8", "at_the_highest_stress_r2SCAN": {"space_group": "C2/m (12)", "stresses_xx_yy_zz_yz_xz_xy_GPa_tension_positive": [0.0, 0.0, 0.0, 0.0, 27.3, 0.0], "bonds_in_the_cell_with_their_lengths_unstrained_and_here_ang": ["2 Hf–N: 2.26 to 2.51", "2 Hf–N: 2.26 to 2.24", "2 Hf–N: 2.26 to 2.15"], "structure": {"cell_ang": [[-1.339, -2.243, 1.682], [1.857, -2.243, 1.682], [0.518, 0.0, 3.364]], "atoms_ang": ["Hf 0.000 0.000 0.000", "N 0.518 -2.243 3.364"]}}, "run_times": ["r²SCAN relaxation of the crystal, in VASP (2 atoms): 272 s on 16 vCPUs (AMD EPYC).", "r²SCAN relaxations along the path, in VASP, 2 runs (2 atoms): 527 to 1,240 s each on 16 vCPUs (AMD EPYC).", "r²SCAN single point at the peak, and a trial of moments, in VASP (2 atoms): 463 s on 16 vCPUs (Intel Xeon).", "r²SCAN phonons and stiffness of the unstrained crystal, in VASP (32 atoms): 1,156 s on 32 vCPUs (AMD EPYC).", "r²SCAN phonons and stiffness of the strained crystal, in VASP, 3 runs (32 atoms): 3,798 to 4,926 s each on 32 vCPUs (AMD EPYC, Intel Xeon).", "PBEsol relaxation of the crystal, in VASP (2 atoms): 43 s on 16 vCPUs (AMD EPYC).", "PBEsol relaxations along the path, in VASP (2 atoms): 1,119 s on 16 vCPUs (AMD EPYC).", "RPBE relaxation of the crystal, in VASP (2 atoms): 23 s on 16 vCPUs (AMD EPYC).", "RPBE relaxations along the path, in VASP (2 atoms): 839 s on 16 vCPUs (AMD EPYC)."]}